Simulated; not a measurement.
{"formula": "SiTe2", "space_group": "P2_1/c", "property": "infrared spectrum", "method": {"name": "r²SCAN+rVV10, from the harmonic vibrations at Γ and the Born charges, with the response to a field in r²SCAN", "program": "dft", "known_error": "In our tests of r²SCAN on 200 measured infrared and Raman lines of 41 crystals, half of the frequencies were within 1.6% and nine in ten within 7%, soft ones worst, but no intensity was compared with a measurement."}, "notes": ["By symmetry, the optical modes are 9Ag + 9Bg, seen in Raman spectra alone; and 8Au + 7Bu, seen in infrared spectra alone.", "Only a few kinds of bond are examined in naming a mode's motion, so it may also stretch others.", "The lines are at their harmonic, transverse frequencies. Stability away from Γ wasn't calculated. Intensities are areas, averaged over directions and for a mole of the formula as it's written. A relative one has the largest as 100, and is null where symmetry forbids the line. Brackets give the direction of the field that is absorbed. Only the main shares of the kinetic energy are given.", "The values leave out spin–orbit coupling.", "The remaining notes are on the crystal's structure and ground state.", "Without spin–orbit coupling, a narrow gap in r²SCAN+rVV10 of a compound of Sb, Te, Hg or Tl can be too wide as well as too narrow.", "With spin–orbit coupling a gap in r²SCAN+rVV10 is usually too narrow, so it needn't be nearer the real one than the gap without."], "values": {"infrared_active_lines": 15, "strongest_line_cm-1": 331, "its_intensity_km_per_mol": 234, "total_intensity_km_per_mol": 636, "highest_polar_longitudinal_frequency_cm-1": 402, "lines": [{"frequency_cm-1": 42, "symmetry": "Ag", "relative_intensity": null, "raman_active": true, "kinetic_energy": "Te 93%"}, {"frequency_cm-1": 46, "symmetry": "Au (∥ b)", "relative_intensity": 0, "raman_active": false, "kinetic_energy": "Te 97%"}, {"frequency_cm-1": 46, "symmetry": "Bu (⊥ b)", "relative_intensity": 0, "raman_active": false, "kinetic_energy": "Te 95%"}, {"frequency_cm-1": 47, "symmetry": "Bg", "relative_intensity": null, "raman_active": true, "kinetic_energy": "Te 100%"}, {"frequency_cm-1": 54, "symmetry": "Au (∥ b)", "relative_intensity": 0, "raman_active": false, "kinetic_energy": "Te 89%"}, {"frequency_cm-1": 56, "symmetry": "Ag", "relative_intensity": null, "raman_active": true, "kinetic_energy": "Te 97%"}, {"frequency_cm-1": 63, "symmetry": "Bg", "relative_intensity": null, "raman_active": true, "kinetic_energy": "Te 91%"}, {"frequency_cm-1": 65, "symmetry": "Ag", "relative_intensity": null, "raman_active": true, "kinetic_energy": "Te 92%"}, {"frequency_cm-1": 66, "symmetry": "Au (∥ b)", "relative_intensity": 1, "raman_active": false, "kinetic_energy": "Te 98%"}, {"frequency_cm-1": 76, "symmetry": "Bg", "relative_intensity": null, "raman_active": true, "kinetic_energy": "Te 98%"}, {"frequency_cm-1": 76, "symmetry": "Bu (⊥ b)", "relative_intensity": 0, "raman_active": false, "kinetic_energy": "Te 93%"}, {"frequency_cm-1": 89, "symmetry": "Ag", "relative_intensity": null, "raman_active": true, "kinetic_energy": "Te 92%"}, {"frequency_cm-1": 93, "symmetry": "Bu (⊥ b)", "relative_intensity": 2, "raman_active": false, "kinetic_energy": "Te 93%"}, {"frequency_cm-1": 98, "symmetry": "Bg", "relative_intensity": null, "raman_active": true, "kinetic_energy": "Te 91%"}, {"frequency_cm-1": 101, "symmetry": "Ag", "relative_intensity": null, "raman_active": true, "kinetic_energy": "Te 92%"}, {"frequency_cm-1": 114, "symmetry": "Au (∥ b)", "relative_intensity": 0, "raman_active": false, "kinetic_energy": "Te 93%"}, {"frequency_cm-1": 119, "symmetry": "Bg", "relative_intensity": null, "raman_active": true, "kinetic_energy": "Te 92%"}, {"frequency_cm-1": 136, "symmetry": "Bu (⊥ b)", "relative_intensity": 0, "raman_active": false, "kinetic_energy": "Te 100%"}, {"frequency_cm-1": 145, "symmetry": "Au (∥ b)", "relative_intensity": 0, "raman_active": false, "kinetic_energy": "Te 99%"}, {"frequency_cm-1": 154, "symmetry": "Ag", "relative_intensity": null, "raman_active": true, "kinetic_energy": "Te 100%"}, {"frequency_cm-1": 157, "symmetry": "Bg", "relative_intensity": null, "raman_active": true, "kinetic_energy": "Te 100%"}, {"frequency_cm-1": 296, "symmetry": "Ag", "relative_intensity": null, "raman_active": true, "kinetic_energy": "Si 86%", "motion": "stretches Si–Te"}, {"frequency_cm-1": 308, "symmetry": "Bg", "relative_intensity": null, "raman_active": true, "kinetic_energy": "Si 90%", "motion": "stretches Si–Te"}, {"frequency_cm-1": 317, "symmetry": "Bu (⊥ b)", "relative_intensity": 74, "raman_active": false, "kinetic_energy": "Si 84%, Te 16%", "motion": "stretches Si–Te"}, {"frequency_cm-1": 330, "symmetry": "Ag", "relative_intensity": null, "raman_active": true, "kinetic_energy": "Si 88%", "motion": "stretches Si–Te"}, {"frequency_cm-1": 331, "symmetry": "Au (∥ b)", "relative_intensity": 100, "raman_active": false, "kinetic_energy": "Si 89%", "motion": "stretches Si–Te"}, {"frequency_cm-1": 350, "symmetry": "Au (∥ b)", "relative_intensity": 23, "raman_active": false, "kinetic_energy": "Si 88%", "motion": "stretches Si–Te"}, {"frequency_cm-1": 363, "symmetry": "Bu (⊥ b)", "relative_intensity": 4, "raman_active": false, "kinetic_energy": "Si 89%", "motion": "stretches Si–Te"}, {"frequency_cm-1": 373, "symmetry": "Bg", "relative_intensity": null, "raman_active": true, "kinetic_energy": "Si 92%", "motion": "stretches Si–Te"}, {"frequency_cm-1": 382, "symmetry": "Au (∥ b)", "relative_intensity": 13, "raman_active": false, "kinetic_energy": "Si 88%", "motion": "stretches Si–Te"}, {"frequency_cm-1": 387, "symmetry": "Bg", "relative_intensity": null, "raman_active": true, "kinetic_energy": "Si 90%", "motion": "stretches Si–Te"}, {"frequency_cm-1": 392, "symmetry": "Bu (⊥ b)", "relative_intensity": 53, "raman_active": false, "kinetic_energy": "Si 88%", "motion": "stretches Si–Te"}, {"frequency_cm-1": 398, "symmetry": "Ag", "relative_intensity": null, "raman_active": true, "kinetic_energy": "Si 91%", "motion": "stretches Si–Te"}]}, "structure": {"cell": {"a": 6.697, "b": 9.222, "c": 6.615, "beta": 98.33}, "sites": [["Si", "4e", 0.1218, 0.1346, 0.1179], ["Te", "4e", 0.2521, 0.6063, 0.5048], ["Te", "4e", 0.2538, 0.132, 0.4941]], "relaxed_in": "r²SCAN+rVV10", "starting_structure": "a guess, made by putting other elements into another crystal's structure, and relaxing or resizing it with learned potentials"}, "ground_state": {"method": "r²SCAN+rVV10", "program": "dft", "energy_above_hull_meV_per_atom": 7, "magnetic_order": "none"}, "notes_on_the_results": {"notes": ["The Born charges, as means over directions and each element's atoms, are 2.08 for Si and −1.04 for Te. A line's dipole needn't follow from the mean Born charges, since their principal values run from 0.92 to 3.02 for Si and from −1.92 to −0.40 for Te.", "The remaining notes are on the crystal's structure and ground state.", "The crystal lies 7 meV per atom above another structure of this formula, one built by analogy with a form of SiS₂, in space group P2_1/c too, whose strongest bonds, judged by their lengths, form a three-dimensional network."]}, "run_times": {"this_property": ["r²SCAN+rVV10 finite-difference Γ-point phonons with their ground state (12 atoms, 60 k-points): 2.3 min on 16 vCPUs (AMD EPYC).", "r²SCAN DFPT permittivity and Born charges with their ground state (12 atoms, 60 k-points, further k-points of its own for the field's response): 96 s on 16 vCPUs (AMD EPYC).", "Together these used 62 vCPU-minutes."]}}